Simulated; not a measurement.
{"material": "Fm-3m HoAs(100) on Pm-3m ScF₃(100)", "family": "metals on semiconductors and insulators", "design": {"substrate": "ScF3", "film": "HoAs", "fit": 1}, "method": "One abrupt interface between two stoichiometric slabs in vacuum, at 0 K, with the film strained to the substrate. Indices are on the axes of each space group's standard setting. Each crystal was relaxed beforehand in r²SCAN+rVV10 in VASP. The learned potential PET-MAD ranked its faces and endings, and with D3 chose the arrangement, and but for magnetic metals and some other magnets set the film's thinning and inner displacements and each slab's far face, which DFT holds as they are. r²SCAN+rVV10 in our DFT code (PAW, 480 eV, dipole correction) relaxed up to 6 Å on each side of the interface, and the same atoms of each slab alone, for up to three pairs of endings. The values are those of the pair with the highest work of separation less the cost of its two cuts, which is the potential's less what the bare slabs gain in DFT. Band edges are those of the unstrained bulk crystals in HSE06, plus any spin–orbit shift from r²SCAN in VASP, lined up by the atoms' potentials in each slab's middle, and followed to the interface along any field there.", "check_against_measurements": {"summary": "The barriers were compared with published measurements on 249 pairs, whatever face was measured and with a pair's two barriers related by its measured gap, and were 0.45 eV off for electrons and 0.53 for holes (root mean square), with the largest misses on wide gaps. Their differences between two substrates under one metal beat predicting none, though for electrons only narrowly without the gaps of over 5 eV, but those between two metals on one substrate didn't: they were 0.44 eV off against 0.38, though 70% of those measured at 0.2 eV or more had the right sign. The works were compared with those of 62 pairs, mostly from liquid drops on ceramics or glass and then raised by 28% (the median by which the solid metals' calculated surface energies exceed their liquids' measured surface tensions), and were 0.76 J/m² too high on average, most of all on nitrides, SiC and diamond, and their differences were worse than predicting none (1.04 against 0.54 J/m²). The dipole is unchecked. Where two metals' barriers were calculated to differ by 0.65 eV or more, the measured difference was typically a third of that, so a ranking of metals is the calculation's, and may not hold in real contacts. The 25 electron barriers that were calculated at 0.6 eV or less, with 1.5 eV or more for holes, were 0.5 eV too low on average. About a fifth of the library was added after this comparison: most of its magnets, ordered alloys and semimetals, every crystal of over 24 atoms, and those with Pr, Nd or a noble gas. Eleven electron barriers with those metals, seven of them Cr's, were then 0.77 eV off, or 0.43 without Cr on BN, which was 2.2 eV too low. Three more were stopped unfinished.", "properties": {"electron barrier": {"bar": "missed, with an error in a change of substrate of 0.63 eV, against a bar of 0.40 and 1.31 for predicting no change", "least_change_taken_as_resolved": "0.65 eV"}, "hole barrier": {"bar": "missed, with an error in a change of substrate of 0.80 eV, against a bar of 0.40 and 1.71 for predicting no change", "least_change_taken_as_resolved": "0.8 eV"}}, "failed": {"a barrier's change between two metals on one substrate": "an error of 0.44 eV, against a bar of 0.40 and 0.38 for predicting no change", "work of separation": "an error in a change of 1.04 J/m², against a bar of 0.45 and 0.54 for predicting no change"}}, "known_limit": "Against measurements of liquid metals on crystals with a gap, this method's works of separation did worse than predicting no change. They are those of ideal, clean faces, and can be many times the measured ones, above all on diamond, SiC and nitrides. Where our DFT code holds a lanthanide's 4f shell in the core, it uses pslibrary's PAW files with an added f projector. That projector was set by agreement with VASP, so a repeat in VASP isn't wholly independent.", "warnings": ["The 4f electrons of Ho are held in the core, as for a trivalent atom, by pslibrary's PAW files with an added f projector that was set by agreement with VASP.", "Nothing tests how far the two crystals would react in time, or whether this interface could be grown. Other faces, endings or oxygen contents can give very different values."], "caution": "Some of these results are doubtful; see the notes after them.", "substrate": {"formula": "ScF3", "space_group": "Pm-3m", "lattice_lengths_A": [4.032, 4.032, 4.032], "face": "(100)", "cells_in_the_ending": 2, "outer_planes_before_relaxing": "F, Sc₂F₄ at 2.0 Å", "on_the_relaxed_bare_face": "each element's outermost atom lies at a depth of 0.0 Å for F and 1.8 Å for Sc", "hse06_gap_eV": 8.79, "r2scan_rvv10_gap_without_spin_orbit_coupling_eV": 6.98, "spin_orbit_coupling_included": false, "bare_ionisation_energy_eV": 11.94, "bare_electron_affinity_eV": 3.15}, "film": {"formula": "HoAs", "space_group": "Fm-3m", "lattice_lengths_A": [5.763, 5.763, 5.763], "face": "(100)", "cells_in_the_ending": 1, "outer_planes_before_relaxing": "HoAs, HoAs at 2.9 Å", "on_the_relaxed_bare_face": "each element's outermost atom lies at a depth of 0.0 Å for As and 0.2 Å for Ho", "note": "The lattice lengths are the unstrained crystal's, and the bare levels the strained film's.", "bare_work_function_eV": 4.02}, "fit": "2 cells of HoAs(100) on 2 of ScF₃(100), with [010] along [011], in 32.5 Å² and 56 atoms; the film is strained by −1.1% and −1.1% in the plane and +0.5% along its normal", "values": {"electron_barrier_eV": 0.81, "hole_barrier_eV": 7.99, "work_of_separation_J_per_m2": 0.55, "shortest_distance_across_A": 2.24, "interface_dipole_eV": 0.07}, "standard_errors": {"electron_barrier_eV": 0.2, "hole_barrier_eV": 0.2, "interface_dipole_eV": 0.2}, "definitions": {"electron_barrier_eV": "The substrate's conduction edge less the Fermi level.", "hole_barrier_eV": "The Fermi level less the substrate's valence edge.", "work_of_separation_J_per_m2": "The energy to part the interface into two relaxed slabs, with the film still strained.", "shortest_distance_across_A": "The shortest distance between an atom of the substrate and one of the film.", "interface_dipole_eV": "How far joining raises the film's levels against the substrate's, from where a common vacuum level puts them.", "standard_errors": "Rough allowances for tied endings, a field in a slab, charge in r²SCAN's bands or a semimetal's gap on the k-mesh. They aren't statistical, and leave out the method's own error."}, "search": ["the learned potential PET-MAD, with D3's dispersion, relaxed 32 placings, and has a work of separation of 0.79 J/m² for this one", "ScF₃(100) is made neutral by a partly filled outer plane, and ends, before relaxing and in 2 cells of its face, in F, Sc₂F₄ at 2.0 Å", "HoAs ends, before relaxing and in one cell of its face, in HoAs, HoAs at 2.9 Å", "the potential has no spin, and was given Y in place of Ho"], "other_endings": [], "bonding": "shortest distance across 2.24 Å (Ho–F, the film's atom first); contacts within 1.17 times their covalent radii and 0.7 Å of both atoms' shortest: Ho–F 3.1 per nm² at 2.24 Å", "structure": {"cell_A": [[4.032, 4.032, 0.0], [-4.032, 4.032, 0.0], [0.0, 0.0, 44.8]], "symbols": "F Sc F F Sc F F F F Sc F F Sc F F F F Sc F F Sc F F F F Sc F F Sc F F F F Sc F F Sc F F F Ho As Ho As Ho As Ho As Ho As Ho As Ho As Ho As", "substrate_atoms": 40, "positions_from_the_learned_potential_A": [[0.01, 0.03, 6.7], [-0.0, 8.06, 8.53], [1.97, 4.04, 8.62], [-0.02, 6.0, 8.61], [-0.0, 4.03, 8.83], [-1.97, 4.02, 8.64], [0.01, 2.06, 8.63], [4.03, 4.03, 10.73], [0.0, 4.04, 10.76], [0.0, 0.0, 12.75], [2.02, 4.03, 12.75], [-0.0, 6.05, 12.75], [0.0, 4.03, 12.75], [-2.02, 4.03, 12.75], [0.0, 2.02, 12.75], [0.0, 0.0, 14.76], [0.0, 4.03, 14.76], [0.0, 0.0, 16.78], [2.02, 4.03, 16.78], [-0.0, 6.05, 16.78], [0.0, 4.03, 16.78], [-2.02, 4.03, 16.78], [0.0, 2.02, 16.78], [0.0, 0.0, 18.8], [0.0, 4.03, 18.8], [0.0, 0.0, 20.81], [2.02, 4.03, 20.81], [-0.0, 6.05, 20.81], [0.0, 4.03, 20.81], [-2.02, 4.03, 20.81], [0.0, 2.02, 20.81], [4.0, 4.05, 22.85], [0.01, 4.03, 22.94], [0.0, 0.0, 24.75], [2.06, 4.04, 25.05], [0.0, 6.09, 25.01], [0.0, 4.03, 24.96], [-2.05, 4.03, 24.98], [0.0, 1.98, 25.04], [-0.05, 4.06, 26.91], [1.94, 2.04, 37.95], [-0.07, 4.06, 38.1], [-0.07, 4.05, 35.14], [1.94, 2.04, 35.11], [1.94, 2.04, 32.18], [-0.07, 4.06, 32.22], [-0.07, 4.06, 29.15], [1.94, 2.04, 29.28], [1.94, 6.07, 37.95], [3.96, 4.06, 38.1], [3.96, 4.05, 35.14], [1.94, 6.07, 35.11], [1.94, 6.07, 32.18], [3.96, 4.06, 32.25], [3.96, 4.06, 29.44], [1.94, 6.07, 29.28]], "relaxed_positions_A": [[0.01, 0.03, 6.7], [-0.0, 8.06, 8.53], [1.97, 4.04, 8.62], [-0.02, 6.0, 8.61], [-0.0, 4.03, 8.83], [-1.97, 4.02, 8.64], [0.01, 2.06, 8.63], [4.03, 4.03, 10.73], [0.0, 4.04, 10.76], [0.0, 0.0, 12.75], [2.02, 4.03, 12.75], [0.0, 6.05, 12.75], [0.0, 4.03, 12.75], [-2.02, 4.03, 12.75], [0.0, 2.02, 12.75], [0.0, 0.0, 14.76], [0.0, 4.03, 14.76], [0.0, 0.0, 16.78], [2.02, 4.03, 16.78], [0.0, 6.05, 16.78], [0.0, 4.03, 16.78], [-2.02, 4.03, 16.78], [0.0, 2.02, 16.78], [0.0, 0.0, 18.8], [0.0, 4.03, 18.8], [0.0, 0.0, 20.81], [2.02, 4.03, 20.81], [0.0, 6.05, 20.81], [0.0, 4.03, 20.81], [-2.02, 4.03, 20.81], [0.0, 2.02, 20.81], [4.02, 4.04, 22.83], [0.01, 4.03, 22.84], [0.01, 0.0, 24.78], [2.05, 4.03, 24.91], [0.01, 6.08, 24.88], [0.01, 4.03, 24.92], [-2.04, 4.03, 24.86], [0.01, 1.99, 24.89], [-0.04, 4.05, 26.83], [1.94, 2.04, 37.68], [-0.07, 4.06, 37.83], [-0.07, 4.06, 34.88], [1.94, 2.04, 34.85], [1.94, 2.04, 31.96], [-0.07, 4.06, 32.0], [-0.07, 4.06, 29.07], [1.94, 2.04, 29.01], [1.94, 6.07, 37.68], [3.96, 4.06, 37.83], [3.96, 4.06, 34.88], [1.94, 6.07, 34.85], [1.94, 6.07, 31.96], [3.96, 4.06, 32.01], [3.96, 4.06, 29.26], [1.94, 6.07, 29.01]], "largest_force_eV_per_A": 0.053}, "notes_on_the_results": {"warnings": ["ScF₃'s bare levels, and so the dipole, are those of its partly filled plane, and may be far from a real surface's. So may the line-up, where the crystals hardly bond.", "The Fermi level has reached r²SCAN's own conduction band, whose carriers hold it back, so the barriers are less sure. The edges are read just behind the relaxed atoms.", "HoAs has few states at its Fermi level, which its faces, strain or doping can therefore move, and it's calculated without spin–orbit coupling. On this k-mesh its slab shows a gap of 0.15 eV, within which that level is unsure, and the standard errors allow half of it."]}, "run_times": ["structure search with the learned potential PET-MAD and D3 (56 atoms): 104 s on 16 vCPUs (AMD EPYC).", "r²SCAN+rVV10 potentials and edges of a bulk crystal in our DFT code (4 atoms): 6 s on 16 vCPUs (AMD EPYC).", "HSE06 band edges of a bulk crystal in our DFT code (4 atoms): 5 s on 16 vCPUs (AMD EPYC).", "r²SCAN+rVV10 relaxation of a slab in our DFT code, 3 runs (16 to 56 atoms): 22 to 169 s each on 16 vCPUs (AMD EPYC).", "r²SCAN+rVV10 single point of a slab in our DFT code, 3 runs (16 to 56 atoms): 46 to 166 s each on 16 vCPUs (AMD EPYC)."]}